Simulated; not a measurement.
{"series": "Adsorption of the hydrides of group 15 on Si₀.₅Ge₀.₅(100)-(2×1), with one H on each dimer atom, beyond DFT", "what_changes": "the element", "about": "These values are gathered from the members' own records, and the series may have further members that aren't given here. A pair of members is compared in the methods that have both. The methods disagree on it if two put it in opposite orders, each by more than any stated margin, and it's otherwise too close to tell if one is within that margin. Signs are counted likewise. A percentage is null where the mean size is within the margin. Agreement between methods doesn't show that they're right.", "quantities": [{"quantity": "adsorption energy, in eV", "methods_and_checks": ["Plane-wave PAW DFT, with one adsorbate in a periodic slab's cell. A learned potential proposed the poses, r²SCAN+rVV10 relaxed the best, and the other functionals took its lowest structure, which they relaxed again on metals and left as it was elsewhere, so another form may be lower in them. Each value is for the lowest structure found in which the adsorbate stays whole, counted from the clean slab and the free adsorbate, and is negative for binding. A member that reacted in every start, or in effect in its lowest structure, is missing. Reactions weren't searched for and no barrier was calculated, so a member with no remark on a lower product may be only metastable too. Members can also differ in their cell, as each one's coverage shows, and unlike surfaces in their slab's thickness and in how fully they're ended. The methods beyond DFT are single points on r²SCAN+rVV10's structures. The RPA takes the whole slab and PBEsol's orbitals, and rSE adds renormalised single excitations. A CCSD(T)-corrected value is RPA+rSE's on the slab, or failing that r²SCAN+rVV10's, plus CCSD(T)'s difference from it on a capped cluster."], "members": [{"member": "NH3", "note": "0.8 per nm²; no bond to the surface; in r²SCAN+rVV10 its class is unchecked against measurements; in RPA+rSE its class is unchecked against measurements", "RPA+rSE": -0.29, "RPA": -0.19, "r²SCAN+rVV10": -0.27, "rev-vdW-DF2": -0.25, "RPBE-D3": -0.24, "HSE06-D3": -0.28, "ωB97M-V": -0.32}, {"member": "PH3", "note": "0.8 per nm²; no bond to the surface; in r²SCAN+rVV10 its class is unchecked against measurements; in RPA+rSE its class is unchecked against measurements", "RPA+rSE": -0.25, "RPA": -0.19, "r²SCAN+rVV10": -0.23, "rev-vdW-DF2": -0.22, "RPBE-D3": -0.2, "HSE06-D3": -0.34, "ωB97M-V": -0.31}], "agreement": {"margin": 0.05, "all methods": {"on_each_member's_sign": {"agree": 2, "disagree": 0}, "on_each_pair's_order": {"agree": 0, "disagree": 0, "too_close_to_tell": 1}}, "RPA against RPA+rSE": {"on_each_member's_sign": {"agree": 2, "disagree": 0}, "on_each_pair's_order": {"agree": 0, "disagree": 0, "too_close_to_tell": 1}, "mean_difference": 0.08, "mean_absolute_difference_as_percent_of_the_mean_size": 29.6, "mean_absolute_difference_in_changes_between_members_as_percent_of_their_mean_size": null}, "r²SCAN+rVV10 against RPA+rSE": {"on_each_member's_sign": {"agree": 2, "disagree": 0}, "on_each_pair's_order": {"agree": 0, "disagree": 0, "too_close_to_tell": 1}, "mean_difference": 0.02, "mean_absolute_difference_as_percent_of_the_mean_size": 7.4, "mean_absolute_difference_in_changes_between_members_as_percent_of_their_mean_size": null}, "rev-vdW-DF2 against RPA+rSE": {"on_each_member's_sign": {"agree": 2, "disagree": 0}, "on_each_pair's_order": {"agree": 0, "disagree": 0, "too_close_to_tell": 1}, "mean_difference": 0.035, "mean_absolute_difference_as_percent_of_the_mean_size": 13.0, "mean_absolute_difference_in_changes_between_members_as_percent_of_their_mean_size": null}, "RPBE-D3 against RPA+rSE": {"on_each_member's_sign": {"agree": 2, "disagree": 0}, "on_each_pair's_order": {"agree": 0, "disagree": 0, "too_close_to_tell": 1}, "mean_difference": 0.05, "mean_absolute_difference_as_percent_of_the_mean_size": 18.5, "mean_absolute_difference_in_changes_between_members_as_percent_of_their_mean_size": null}, "HSE06-D3 against RPA+rSE": {"on_each_member's_sign": {"agree": 2, "disagree": 0}, "on_each_pair's_order": {"agree": 0, "disagree": 0, "too_close_to_tell": 1}, "mean_difference": -0.04, "mean_absolute_difference_as_percent_of_the_mean_size": 18.5, "mean_absolute_difference_in_changes_between_members_as_percent_of_their_mean_size": null}, "ωB97M-V against RPA+rSE": {"on_each_member's_sign": {"agree": 2, "disagree": 0}, "on_each_pair's_order": {"agree": 0, "disagree": 0, "too_close_to_tell": 1}, "mean_difference": -0.045, "mean_absolute_difference_as_percent_of_the_mean_size": 16.7, "mean_absolute_difference_in_changes_between_members_as_percent_of_their_mean_size": null}}}]}